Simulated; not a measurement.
{"formula": "Sr6Gd2Al4O15", "space_group": "C2", "property": "magnetic ordering temperature, exchange couplings and magnons", "method": {"name": "r²SCAN fit to collinear orders' energies, with a classical Monte Carlo", "program": "The DFT code and UppASD 6.0.2", "known_error": "Our tests had too few crystals with such spins to give its error."}, "notes": ["These values belong to the calculated collinear order, which may well not be the real one, and another order would have others.", "The couplings are from the energies of collinear orders, with the relaxed crystal held. 16 runs were made, in cells of up to 54 atoms. The k-meshes have 12 to 24 points.", "The model leaves out anisotropy, which can hold a collinear order against a small gain.", "The Curie–Weiss temperature is much rougher than an ordering temperature, and can have the wrong sign where couplings compete.", "A coupling's neighbours are the number of such pairs that an atom of its first site has, on average.", "With the same couplings, quantum spins S would have mean-field and Curie–Weiss temperatures (S + 1)/S times as large as these classical ones.", "The model leaves out the spins' dipolar energy, which matters where they order at a few kelvin.", "The remaining notes are on the crystal's structure and ground state.", "The gap in r²SCAN is typically 20 to 30% too narrow, by our tests.", "r²SCAN can choose the wrong magnetic order, or give one to a crystal that really has none."], "caution": "Some of these results are doubtful; see the notes after them.", "structure": {"cell": {"a": 17.681, "b": 5.751, "c": 7.739, "beta": 90.58}, "sites": [["Sr", "2a", 0, 0, 0], ["Sr", "2b", 0, 0.9358, 0.5], ["Sr", "4c", 0.1582, 0.5703, 0.9653], ["Sr", "4c", 0.1732, 0.5537, 0.5059], ["Gd", "4c", 0.1567, 0.0468, 0.2459], ["Al", "4c", 0.0125, 0.5014, 0.226], ["Al", "4c", 0.1898, 0.058, 0.7557], ["O", "2a", 0, 0.5104, 0], ["O", "4c", 0.0399, 0.215, 0.2703], ["O", "4c", 0.0704, 0.6171, 0.6926], ["O", "4c", 0.0887, 0.6995, 0.2597], ["O", "4c", 0.1361, 0.036, 0.9461], ["O", "4c", 0.1579, 0.0431, 0.5387], ["O", "4c", 0.2381, 0.326, 0.7654], ["O", "4c", 0.2407, 0.3361, 0.2275]], "relaxed_in": "r²SCAN", "starting_structure": "a guess, made by putting other elements into another crystal's structure, and relaxing or resizing it with learned potentials"}, "values": {"curie_temperature_K": null, "mean_field_temperature_K": null, "curie_weiss_temperature_K": -0.008, "model_keeps_the_order": false, "magnon_bandwidth_meV": null, "mean_spins_with_what_they_induce_μB": {"Gd": 7.0}, "chief_couplings": [{"pair": "Gd–Gd", "distance_Å": 5.75, "neighbours": 2, "J_meV": 0.01}, {"pair": "Gd–Gd", "distance_Å": 5.82, "neighbours": 2, "J_meV": -0.01}, {"pair": "Gd–Gd", "distance_Å": 5.86, "neighbours": 2, "J_meV": 0.0}, {"pair": "Gd–Gd", "distance_Å": 6.69, "neighbours": 1, "J_meV": -0.01}, {"pair": "Gd–Gd", "distance_Å": 6.83, "neighbours": 1, "J_meV": 0.0}, {"pair": "Gd–Gd", "distance_Å": 8.82, "neighbours": 2, "J_meV": 0.0}]}, "ground_state": {"method": "r²SCAN", "program": "dft", "energy_above_hull_meV_per_atom": 2, "magnetic_order": "ferromagnetic", "kind_of_order_is_decided_in_this_method": false}, "notes_on_the_results": {"notes": ["They are fitted to E = −Σ J e·e over pairs of unit vectors, so a positive J favours parallel spins. There are 7 couplings, out to 8.8 Å, which take in those of longer bonds. Of the couplings, 1 is too small to tell from none, and taken as none. The fit misses the energies by 0.00 meV per spin, where those energies span 0.04 meV per spin.", "All of one atom's couplings add up to: Gd 0.00 meV.", "Cooled in UppASD, the model ends in another collinear order, 0.03 meV per spin below this order. In that state the Gd–Gd pairs at 5.82 Å that are parallel in this order have a mean cosine of −1.00, and the Gd–Gd pairs at 6.69 Å that are parallel in this order have a mean cosine of −1.00.", "In a classical Monte Carlo (UppASD) the cooled state orders at 0.14 K, against 0.21 K in mean field. Since that state isn't the collinear order that was calculated, neither of its temperatures is given as a value.", "The remaining notes are on the crystal's structure and ground state.", "The magnetic order is undecided, since the lowest states are too close to rank with confidence.", "The gap depends on the order: in r²SCAN and on the same k-points, another state, with opposed spins and no net moment, has a gap that is 0.06 eV wider."]}, "run_times": {"this_property": ["r²SCAN single point, 16 runs (spin-polarised): from 15 s (27 atoms, 24 k-points) to 76 s (54 atoms, 18 k-points) on 16 vCPUs (Intel Xeon), summing to 8.8 min.", "UppASD, classical Heisenberg Monte Carlo temperature scan with the model's ground state (2 spins and 10 couplings per cell, supercells of some thousands of spins): 43 s on 16 vCPUs (AMD EPYC).", "Together these used 2.5 vCPU-hours."]}}